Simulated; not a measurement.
{"formula": "Rb4PdSbCl12", "space_group": "P4/mmm", "property": "orbital make-up of the electronic states", "method": {"name": "r²SCAN+rVV10, with Löwdin's projections of the states", "program": "our DFT code", "known_error": "In our tests on 61 crystals, our DFT code and VASP agreed within 0.05 eV on a centre and 1 point on a share nine times in ten, but another choice of orbitals often changes a share by 10 to 60% of itself, and typically moves a centre by 0.1 eV, or by 0.3 for an early metal's d and 0.7 for a metal's p."}, "notes": ["Our DFT code projects the states on free atoms' orbitals, made orthogonal by Löwdin's method, and our own script averages over energy, so counts and shares are approximate.", "A shell's centre is the mean energy of the middle 80% of its filled states, over all its element's atoms, and its marks are the means around their 10% and 90% points. Its count includes its share of the bonds, so a formally empty shell has one too.", "Energies are from the Fermi level, and states are counted down to −12 eV, or −17 for Rb 4p, Sb 5s, Sb 5p and Cl 3p. A shell may have gaps between its marks, so its centre is a mean and needn't be a level. Weight in a distant band can pull a mark far out, and the centre too.", "Densities of states are of both spins, and are converged to about 5%, except beside narrow peaks and in dips. Those at the Fermi level are averaged over about 0.1 eV, so beside a steep edge they take in its tail.", "The empty d shell of Rb isn't projected on, though those of Ca, Sr and Ba are. So the other atoms' figures take in part of that weight, and can read up to about a fifth higher than they would beside one of those three.", "The rest of the states lies in shells that aren't named, such as most elements' outer s, or in no orbital, as between the atoms. Most metals' empty p shells aren't projected on, so their neighbours' counts and shares take in part of that weight.", "These states are calculated without spin–orbit coupling, which would split Rb 4p and Sb 5p.", "The remaining notes are on the crystal's structure and ground state.", "Without a U, r²SCAN+rVV10 can turn an insulating oxide or halide with moments into a metal.", "r²SCAN+rVV10 can give a metal moments that are too large, or that the real one lacks, and can choose the wrong order."], "values": {"filled_shells": {"Rb 4p": {"electrons_per_atom": 6.0, "centre_eV": -10.15, "lower_mark_eV": -10.2, "upper_mark_eV": -10.1}, "Pd 4d": {"electrons_per_atom": 8.3, "centre_eV": -4.72, "lower_mark_eV": -6.0, "upper_mark_eV": -2.0}, "Sb 5s": {"electrons_per_atom": 1.6, "centre_eV": -9.7, "lower_mark_eV": -16.6, "upper_mark_eV": -1.0}, "Sb 5p": {"electrons_per_atom": 2.1, "centre_eV": null, "lower_mark_eV": null, "upper_mark_eV": -5.1}, "Cl 3p": {"electrons_per_atom": 5.5, "centre_eV": -3.12, "lower_mark_eV": -5.3, "upper_mark_eV": -2.0}}, "states_at_the_fermi_level_per_eV_per_atom": 0.23, "mean_states_per_eV_per_atom_in_ranges_from_the_fermi_level": {"−1.5 to 0 eV": 0.036, "−0.3 to 0 eV": 0.17, "0 to 0.3 eV": 0.23, "0 to 1.5 eV": 0.19}, "shares_at_the_fermi_level_percent": {"Cl 3p": 65, "Sb 5s": 23, "Pd 4d": 9, "the rest": 3}, "states_at_the_fermi_level_per_eV_per_atom_of_its_element": {"Pd 4d": 0.37, "Sb 5s": 0.96, "Sb 5p": 0.01, "Cl 3p": 0.23}}, "structure": {"cell": {"a": 7.001, "c": 9.948}, "sites": [["Rb", "4i", 0, 0.5, 0.2405], ["Pd", "1a", 0, 0, 0], ["Sb", "1d", 0.5, 0.5, 0.5], ["Cl", "2g", 0, 0, 0.234], ["Cl", "2h", 0.5, 0.5, 0.2488], ["Cl", "4j", 0.2372, 0.2372, 0], ["Cl", "4k", 0.2488, 0.2488, 0.5]], "relaxed_in": "r²SCAN+rVV10", "starting_structure": "a guess, made by putting other elements into another crystal's structure, and relaxing or resizing it with learned potentials"}, "ground_state": {"method": "r²SCAN+rVV10", "program": "our DFT code", "energy_above_hull_meV_per_atom": 0, "magnetic_order": "ferromagnetic"}, "notes_on_the_results": {"notes": ["Part of Sb 5p lies far down, among the s bands, which pull its lower mark down to −15.8 eV, and can pull its centre too, which comes out at −7.68 eV, so neither is given as a value.", "Within 1.5 eV of the Fermi level the density of states, per eV and atom and averaged over about 0.1 eV, is highest (0.74) at +0.45 eV. It stays above half of that from +0.28 to +0.58 eV. Within 1.5 eV of the Fermi level it is lowest (0.000) at the upper end of that range.", "The remaining notes are on the crystal's structure and ground state.", "The ground state's Fermi level lies about 0.5 eV above a gap of about 1.2 eV, with 1 electron between them for every 18 atoms."]}, "run_times": {"this_property": ["Our DFT code, r²SCAN+rVV10 single point with density of states (18 atoms, 100 k-points, 700-point k-mesh for the density of states, spin-polarised): 54 s on 16 vCPUs (AMD EPYC)."]}}